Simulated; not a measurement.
{"formula": "CsCmW2O8", "space_group": "C2/c", "property": "orbital make-up of the electronic states", "method": {"name": "r²SCAN, with Löwdin's projections of the states", "program": "our DFT code", "known_error": "In our tests on 61 crystals, our DFT code and VASP agreed within 0.05 eV on a centre and 1 point on a share nine times in ten, but another choice of orbitals often changes a share by 10 to 60% of itself, and typically moves a centre by 0.1 eV, or by 0.3 for an early metal's d and 0.7 for a metal's p."}, "notes": ["Our DFT code projects the states on free atoms' orbitals, made orthogonal by Löwdin's method, and our own script averages over energy, so counts and shares are approximate.", "A shell's centre is the mean energy of the middle 80% of its filled states, over all its element's atoms, and its marks are the means around their 10% and 90% points. Its count includes its share of the bonds, so a formally empty shell has one too.", "What a shell has below the lowest energy that is counted, as in the 2s bands of N, O and F, is left out, so its count can be short.", "Energies are from the valence-band top, and states are counted down to −12 eV, or −17 for Cs 5p. A shell may have gaps between its marks, so its centre is a mean and needn't be a level. Weight in a distant band can pull a mark far out, and the centre too.", "In reality the 5f states of Cm are much changed by spin–orbit coupling and by correlation, which are left out, so their figures are only a rough guide.", "The shares of the highest filled and the lowest empty state are means over any states that are degenerate with them. Those within 0.3 eV can differ, since a flatter band nearby can outweigh that state.", "The rest of the states lies in shells that aren't named, such as most elements' outer s, or in no orbital, as between the atoms. Most metals' empty p shells aren't projected on, so their neighbours' counts and shares take in part of that weight.", "The empty d shell of Cs isn't projected on, so the other atoms' shares take in part of that weight.", "The d shell of Cm is wide enough to take in part of the neighbours' states, so its weight in the filled states can be too high.", "These states are calculated without spin–orbit coupling, which would split Cs 5p and W 5d.", "The remaining notes are on the crystal's structure and ground state.", "Rough estimates, from structures that learned potentials relaxed, put some other structures of this formula higher, and DFT didn't calculate them.", "Nearly all the compounds of Cm from which the hull is built are copies of like elements' compounds, so a missing competing phase is likelier than usual.", "In a wide-gap oxide of Ti, V, Nb, Ta, Mo or W, the gap in r²SCAN is typically 0 to 15% below the measured edge of absorption, by our tests.", "With spin–orbit coupling a gap in r²SCAN is usually too narrow, so it needn't be nearer the real one than the gap without.", "r²SCAN can choose the wrong magnetic order, or give one to a crystal that really has none."], "values": {"filled_shells": {"Cs 5p": {"electrons_per_atom": 5.9, "centre_eV": -5.84, "lower_mark_eV": -6.4, "upper_mark_eV": -3.4}, "Cm 6d": {"electrons_per_atom": 1.1, "centre_eV": -3.11, "lower_mark_eV": -5.5, "upper_mark_eV": -1.0}, "Cm 5f": {"electrons_per_atom": 7.1, "centre_eV": -0.5, "lower_mark_eV": -1.7, "upper_mark_eV": -0.1}, "W 5d": {"electrons_per_atom": 3.1, "centre_eV": -4.14, "lower_mark_eV": -5.6, "upper_mark_eV": -2.3}, "O 2p": {"electrons_per_atom": 4.8, "centre_eV": -2.48, "lower_mark_eV": -5.0, "upper_mark_eV": -0.8}}, "shares_within_0.3_eV_of_the_valence_band_top_percent": {"Cm 5f": 67, "O 2p": 30, "W 5d": 1, "Cm 6d": 1, "the rest": 1}, "shares_within_0.3_eV_of_the_conduction_band_bottom_percent": {"W 5d": 61, "O 2p": 26, "Cm 6d": 5, "Cm 5f": 5, "the rest": 4}, "shares_of_the_highest_filled_state_percent": {"Cm 5f": 59, "O 2p": 38, "W 5d": 1, "Cm 6d": 1, "the rest": 1}, "shares_of_the_lowest_empty_state_percent": {"W 5d": 63, "O 2p": 25, "Cm 6d": 6, "Cm 5f": 2, "the rest": 3}}, "structure": {"cell": {"a": 10.857, "b": 10.76, "c": 7.683, "beta": 130.32}, "sites": [["Cs", "4e", 0, 0.1959, 0.25], ["Cm", "4e", 0, 0.7735, 0.25], ["W", "8f", 0.1908, 0.4974, 0.7275], ["O", "8f", 0.0235, 0.3949, 0.9721], ["O", "8f", 0.1367, 0.0765, 0.7019], ["O", "8f", 0.1842, 0.4341, 0.4312], ["O", "8f", 0.2298, 0.1554, 0.1368]], "relaxed_in": "r²SCAN", "starting_structure": "a guess, made by putting other elements into another crystal's structure, with its cell estimated from like compounds, by learned potentials and a fit to DFT's volumes"}, "ground_state": {"method": "r²SCAN", "program": "our DFT code", "energy_above_hull_meV_per_atom": 0, "magnetic_order": "antiferromagnetic"}, "notes_on_the_results": {"notes": ["The highest energy at which Cs 5p holds most of the states is −5.75 eV, with no empty range between that and the next filled states."]}, "run_times": {"this_property": ["Our DFT code, r²SCAN single point with density of states (24 atoms, 80 k-points, 810-point k-mesh for the density of states, spin-polarised): 3.8 min on 16 vCPUs (AMD EPYC)."]}}